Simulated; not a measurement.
{"property": "ideal tensile strength", "host": "ZrO2", "host_structure": "baddeleyite", "load": "tension along [0 1 0]", "series": ["Ideal strengths of baddeleyite ZrO2", "The ideal strength of baddeleyite crystals in tension along [0 1 0]"], "definition": "The crystal is stretched along [0 1 0], which is z, with its atoms and the other five stresses relaxed. The x axis is along [1 0 0]. The ideal strength is the first peak of the true stress against the engineering strain, along a path that keeps the cell's periodicity and the symmetry that the load leaves. It is an upper bound for a crystal with no defects, and real ones usually fail far below it.", "method": "r²SCAN, PBEsol and RPBE each relaxed the crystal and followed its own path, in VASP 6.6.1 (a patched build), in a cell of 12 atoms with 128 k-points and Gaussian smearing of 0.07 eV. All values are from plane waves to 600 eV and the PAW datasets Zr_sv_GW and O_GW_new. Stresses were corrected for the basis's Pulay stress. An optimiser of ours relaxed whatever the load's symmetry leaves free, until what was left should change the stress by about 1% or 0.02 GPa, though a point, even the peak, can be some 6% high where the crystal is about to give way. The highest point was then nudged, within that symmetry, and relaxed again more tightly. A fall of under 2% or 0.03 GPa isn't counted as a peak. The peak is the highest calculated point, so its strain can be off by half a step, and its stress can be about 2% low. HSE06 is a single point at r²SCAN's peak, on 20 k-points. Its stress is the slope of its energy along that path, with r²SCAN's change to the finer mesh added, so it only estimates its own peak. The runs had no spin. r²SCAN's path was tested near its highest stress, and further back if it was unstable there. The test took the phonons by finite displacements (Phonopy), at the 2 wavevectors of a supercell of 24 atoms with 24 k-points, and long waves in every direction from the elastic constants under that stress. It misses instabilities at other wavevectors, and any that has healed by that strain. Wavevectors are in the conventional cell's reciprocal vectors. Gaps are those on the k-mesh. There is no spin–orbit coupling, zero-point motion or temperature.", "known_errors": "On the cases calculated so far, the main method missed its check against published measurements, most of them taken from abstracts or at second hand: the limit in tension should be at least the strength of the best whiskers, nanowires and sheets, and was 2.4 times that at the median of 31 axes. But it was over 10% below in 5, mostly fcc metals along [1 1 0], whose measurements are themselves doubtful. Over all, the order was right in 84% of the pairs whose measurements differ by over 30%. In a sample of cases, a finer k-mesh with less smearing moved most peaks by under 1%, but several metals' by up to 7%. Where a curve pauses, the mesh can also decide whether that pause counts as the first peak, and so change the value severalfold. Single points in a second code, our DFT code, on the same structures gave most peak stresses within 2%, and all over 1 GPa within 6%. Where PBEsol's peak was estimated in the same way as HSE06's, as a test, it missed that functional's own by 1% at the median, but by over 10% in a few cases.", "doubts": ["Some of these results are doubtful; see the notes after them."], "peak_stress_GPa": {"r2SCAN": 25.4, "PBEsol": 25.2, "RPBE": 13.5, "HSE06": 24.2}, "agreement": "The methods span 11.9 GPa, or 54% of their mean size.", "strain_at_the_peak_percent": {"r2SCAN": 11.2, "PBEsol": 11.2, "RPBE": 6.9}, "how_the_path_ends": {"r2SCAN and PBEsol": "The stress passes through a smooth peak.", "RPBE": "The stress falls steeply or the crystal gives way between the peak and a strain of 7.2%."}, "earlier_instability": "In r²SCAN no tested phonon or long wave is clearly unstable at a strain of 10.0%, where the stress is 96% of its highest.", "peak_stress_over_modulus_under_this_load_r2SCAN": 0.111, "unstrained_crystal": {"space_group": "P2_1/c (14)", "conventional_cell_to_which_the_indices_refer": {"r2SCAN": {"a_ang": 5.154, "b_ang": 5.225, "c_ang": 5.331, "beta": 99.4}, "PBEsol": {"a_ang": 5.13, "b_ang": 5.212, "c_ang": 5.297, "beta": 99.61}, "RPBE": {"a_ang": 5.229, "b_ang": 5.27, "c_ang": 5.431, "beta": 99.72}}, "modulus_under_this_load_from_the_elastic_constants_r2SCAN_GPa": 229, "the_same_from_a_parabola_through_the_path's_first_three_points_r2SCAN_GPa": 235, "structure_r2SCAN": {"cell_ang": [[5.154, 0.0, 0.0], [0.0, 0.0, 5.225], [-0.871, -5.26, 0.0]], "atoms_ang": ["Zr 1.240 -1.103 0.219", "Zr 3.478 -1.526 2.832", "Zr 3.043 -4.156 5.006", "Zr 0.805 -3.733 2.393", "O 0.054 -1.814 1.739", "O 4.665 -0.816 4.351", "O 4.229 -3.446 3.487", "O -0.381 -4.444 0.874", "O 1.902 -2.513 3.957", "O 2.817 -0.117 1.344", "O 2.382 -2.746 1.269", "O 1.466 -5.143 3.881"]}}, "path_r2SCAN": {"columns": ["strain_percent", "stress_GPa", "energy_meV_per_atom", "volume_change_percent", "strain_along_x_percent", "strain_along_y_percent", "the_Zr–O_bond_that_stretches_most_ang", "gap_eV"], "rows": ["0.0 | 0.0 | 0.0 | 0.0 | 0.0 | 0.0 | 2.266 | 4.14", "1.0 | 2.43 | 0.9 | 0.0 | -0.5 | -0.5 | 2.27 | 4.14", "2.5 | 6.42 | 5.6 | 0.2 | -1.2 | -1.1 | 2.28 | 4.16", "5.0 | 13.3 | 23.1 | 0.6 | -2.2 | -2.0 | 2.311 | 4.05", "7.5 | 19.7 | 52.0 | 1.3 | -3.3 | -2.6 | 2.358 | 3.87", "8.8 | 22.3 | 70.2 | 1.8 | -3.7 | -2.7 | 2.401 | 3.78", "10.0 | 24.4 | 90.3 | 2.4 | -4.2 | -2.8 | 2.449 | 3.69", "11.2 | 25.4 | 111.8 | 3.6 | -4.4 | -2.6 | 2.537 | 3.66", "11.6 | 25.3 | 117.2 | 4.0 | -4.4 | -2.5 | 2.569 | 3.67", "11.9 | 24.1 | 122.4 | 4.9 | -4.2 | -2.1 | 2.637 | 3.74"]}, "tests_of_stability_r2SCAN": {"columns": ["strain_percent", "lowest_phonon", "stiffness_of_the_softest_long_wave_GPa"], "rows": ["10.0 | 3.02 THz at q = (0.5, 0.5, -0.5) | 47.2"]}, "path_PBEsol_strain_percent_and_stress_GPa": "0.0 0.0; 1.0 2.5; 2.5 6.42; 5.0 13.1; 7.5 19.3; 8.8 21.9; 10.0 24.1; 11.2 25.2; 11.6 25.2; 11.9 25.0; 12.2 24.8", "path_RPBE_strain_percent_and_stress_GPa": "0.0 0.0; 1.0 2.31; 2.5 5.72; 3.8 8.49; 4.4 9.8; 5.0 11.1; 6.2 13.1; 6.9 13.5", "at_the_highest_stress_r2SCAN": {"space_group": "P2_1/c (14)", "stresses_xx_yy_zz_yz_xz_xy_GPa_tension_positive": [-0.01, 0.01, 25.4, 0.0, 0.0, 0.01], "bonds_in_the_cell_with_their_lengths_unstrained_and_here_ang": ["4 Zr–O: 2.27 to 2.54", "2 O–O: 2.59 to 2.70", "4 Zr–O: 2.05 to 2.13", "4 Zr–O: 2.15 to 2.19", "4 Zr–O: 2.16 to 2.18", "4 Zr–O: 2.07 to 2.08", "4 Zr–O: 2.17 to 2.17", "4 O–O: 2.55 to 2.52", "4 Zr–O: 2.26 to 2.18"], "structure": {"cell_ang": [[4.929, -0.014, 0.0], [0.0, 0.0, 5.813], [-0.818, -5.12, 0.0]], "atoms_ang": ["Zr 1.187 -1.123 0.331", "Zr 3.333 -1.451 3.238", "Zr 2.924 -4.011 5.482", "Zr 0.778 -3.683 2.576", "O 0.125 -1.664 2.095", "O 4.395 -0.910 5.002", "O 3.986 -3.470 3.718", "O -0.284 -4.224 0.812", "O 1.842 -2.405 4.491", "O 2.678 -0.169 1.585", "O 2.269 -2.730 1.322", "O 1.433 -4.965 4.229"]}}, "gaps_there_on_HSE06's_mesh_eV": {"HSE06": 4.88, "r2SCAN": 3.82}, "notes_on_the_results": {"doubts": ["The functionals peak at very different strains, so they may not fail in the same way."]}, "run_times": ["r²SCAN relaxation of the crystal, in VASP (12 atoms): 564 s on 32 vCPUs (AMD EPYC).", "r²SCAN relaxations along the path, in VASP, 2 runs (12 atoms): 614 to 1,490 s each on 32 vCPUs (Intel Xeon).", "HSE06 single point at the peak, in VASP (12 atoms): 711 s on 32 vCPUs (Intel Xeon).", "r²SCAN single point at the peak, in VASP (12 atoms): 30 s on 32 vCPUs (AMD EPYC).", "r²SCAN phonons and stiffness of the unstrained crystal, in VASP (24 atoms): 2,912 s on 32 vCPUs (AMD EPYC).", "r²SCAN phonons and stiffness of the strained crystal, in VASP (24 atoms): 1,979 s on 32 vCPUs (AMD EPYC).", "PBEsol relaxation of the crystal, in VASP (12 atoms): 234 s on 32 vCPUs (Intel Xeon).", "PBEsol relaxations along the path, in VASP (12 atoms): 999 s on 32 vCPUs (Intel Xeon).", "RPBE relaxation of the crystal, in VASP (12 atoms): 191 s on 32 vCPUs (Intel Xeon).", "RPBE relaxations along the path, in VASP (12 atoms): 1,253 s on 32 vCPUs (AMD EPYC)."]}